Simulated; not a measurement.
{"material": "Cmc2₁ WP₂(111) on Pmn2₁ Te₂SO₇(110)", "family": "metals on semiconductors and insulators", "design": {"substrate": "Te2SO7", "film": "WP2", "fit": 1}, "method": "One abrupt interface between two stoichiometric slabs in vacuum, at 0 K, with the film strained to the substrate. Indices are on the axes of each space group's standard setting. Each crystal was relaxed beforehand in r²SCAN+rVV10 in VASP. The learned potential PET-MAD ranked its faces and endings, and with D3 chose the arrangement, and but for magnetic metals and some other magnets set the film's thinning and inner displacements and each slab's far face, which DFT holds as they are. r²SCAN+rVV10 in our DFT code (PAW, 480 eV, dipole correction) relaxed up to 6 Å on each side of the interface, and the same atoms of each slab alone, for up to three pairs of endings. The values are those of the pair with the highest work of separation less the cost of its two cuts, which is the potential's less what the bare slabs gain in DFT. Band edges are those of the unstrained bulk crystals in HSE06, plus any spin–orbit shift from r²SCAN in VASP, lined up by the atoms' potentials in each slab's middle, and followed to the interface along any field there.", "check_against_measurements": {"summary": "The barriers were compared with published measurements on 249 pairs, whatever face was measured and with a pair's two barriers related by its measured gap, and were 0.45 eV off for electrons and 0.53 for holes (root mean square), with the largest misses on wide gaps. Their differences between two substrates under one metal beat predicting none, though for electrons only narrowly without the gaps of over 5 eV, but those between two metals on one substrate didn't: they were 0.44 eV off against 0.38, though 70% of those measured at 0.2 eV or more had the right sign. The works were compared with those of 62 pairs, mostly from liquid drops on ceramics or glass and then raised by 28% (the median by which the solid metals' calculated surface energies exceed their liquids' measured surface tensions), and were 0.76 J/m² too high on average, most of all on nitrides, SiC and diamond, and their differences were worse than predicting none (1.04 against 0.54 J/m²). The dipole is unchecked. Where two metals' barriers were calculated to differ by 0.65 eV or more, the measured difference was typically a third of that, so a ranking of metals is the calculation's, and may not hold in real contacts. The 25 electron barriers that were calculated at 0.6 eV or less, with 1.5 eV or more for holes, were 0.5 eV too low on average. About a fifth of the library was added after this comparison: most of its magnets, ordered alloys and semimetals, every crystal of over 24 atoms, and those with Pr, Nd or a noble gas. Eleven electron barriers with those metals, seven of them Cr's, were then 0.77 eV off, or 0.43 without Cr on BN, which was 2.2 eV too low. Three more were stopped unfinished.", "properties": {"electron barrier": {"bar": "missed, with an error in a change of substrate of 0.63 eV, against a bar of 0.40 and 1.31 for predicting no change", "least_change_taken_as_resolved": "0.65 eV"}, "hole barrier": {"bar": "missed, with an error in a change of substrate of 0.80 eV, against a bar of 0.40 and 1.71 for predicting no change", "least_change_taken_as_resolved": "0.8 eV"}}, "failed": {"a barrier's change between two metals on one substrate": "an error of 0.44 eV, against a bar of 0.40 and 0.38 for predicting no change", "work of separation": "an error in a change of 1.04 J/m², against a bar of 0.45 and 0.54 for predicting no change"}}, "known_limit": "Against measurements of liquid metals on crystals with a gap, this method's works of separation did worse than predicting no change. They are those of ideal, clean faces, and can be many times the measured ones, above all on diamond, SiC and nitrides.", "warnings": ["Nothing tests how far the two crystals would react in time, or whether this interface could be grown. Other faces, endings or oxygen contents can give very different values."], "substrate": {"formula": "Te2SO7", "space_group": "Pmn2_1", "lattice_lengths_A": [8.824, 6.931, 4.598], "face": "(110)", "cells_in_the_ending": 1, "outer_planes_before_relaxing": "O₂, O at 0.5 Å, TeS at 1.0 Å, TeO₂ at 1.6 Å", "on_the_relaxed_bare_face": "each element's outermost atom lies at a depth of 0.0 Å for O, 0.9 Å for Te and 1.3 Å for S", "hse06_gap_eV": 4.83, "r2scan_rvv10_gap_without_spin_orbit_coupling_eV": 4.11, "spin_orbit_coupling_included": true, "bare_ionisation_energy_eV": 8.31, "bare_electron_affinity_eV": 3.48}, "film": {"formula": "WP2", "space_group": "Cmc2_1", "lattice_lengths_A": [3.172, 11.144, 4.972], "face": "(111)", "cells_in_the_ending": 1, "outer_planes_before_relaxing": "P, W at 0.4 Å, WP₂ at 1.1 Å, P at 1.4 Å", "on_the_relaxed_bare_face": "each element's outermost atom lies at a depth of 0.0 Å for P and 0.6 Å for W", "note": "The lattice lengths are the unstrained crystal's, and the bare levels the strained film's.", "bare_work_function_eV": 4.61}, "fit": "3 cells of WP₂(111) on 2 of Te₂SO₇(110), with [3-1-2] along [001], in 103.2 Å² and 250 atoms; the film is strained by +4.0% and −2.1% in the plane and −0.3% along its normal", "values": {"electron_barrier_eV": 2.32, "hole_barrier_eV": 2.51, "work_of_separation_J_per_m2": 1.14, "shortest_distance_across_A": 1.6, "interface_dipole_eV": -1.19}, "standard_errors": {}, "definitions": {"electron_barrier_eV": "The substrate's conduction edge less the Fermi level.", "hole_barrier_eV": "The Fermi level less the substrate's valence edge.", "work_of_separation_J_per_m2": "The energy to part the interface into two relaxed slabs, with the film still strained.", "shortest_distance_across_A": "The shortest distance between an atom of the substrate and one of the film.", "interface_dipole_eV": "How far joining raises the film's levels against the substrate's, from where a common vacuum level puts them."}, "search": ["the learned potential PET-MAD, with D3's dispersion, relaxed 32 placings, and has a work of separation of 1.15 J/m² for this one", "Te₂SO₇ ends, before relaxing and in one cell of its face, in O₂, O at 0.5 Å, TeS at 1.0 Å, TeO₂ at 1.6 Å", "WP₂ ends, before relaxing and in one cell of its face, in P, W at 0.4 Å, WP₂ at 1.1 Å, P at 1.4 Å"], "other_endings": [], "bonding": "shortest distance across 1.60 Å (P–O, the film's atom first); contacts within 1.17 times their covalent radii and 0.7 Å of both atoms' shortest: P–O 1.0 per nm² at 1.60 Å, W–O 3.9 per nm² at 2.09–2.20 Å, W–Te 1.9 per nm² at 2.78–2.80 Å", "structure": {"cell_A": [[-9.196, 0.0, 0.0], [-4.598, -11.221, 0.0], [0.0, 0.0, 48.0]], "symbols": "O O O Te S O Te O O O O O O Te O S Te O O O O O O Te S O Te O O O O O O Te O S Te O O O O O O Te S O Te O O O O O O Te O S Te O O O O O O Te S O Te O O O O O O Te O S Te O O O O O O Te S O Te O O O O O O Te O S Te O O O O O O Te S O Te O O O O O O Te O S Te O O O O O O Te S O Te O O O O O O Te O S Te O O O O O O Te S O Te O O O O O O Te O S Te O O O P W P P W P P W P P W P P W P P W P P W P P W P P W P P W P P W P P W P P W P P W P P W P P W P P W P P W P P W P P W P P W P P W P P W P P W P P W P P W P P W P P W P P W P P W P", "substrate_atoms": 160, "positions_from_the_learned_potential_A": [[-8.91, -9.98, 7.19], [-7.28, -7.36, 6.82], [-5.78, -0.67, 7.46], [-4.24, -7.47, 7.69], [-4.95, -10.87, 8.14], [-8.71, -5.57, 8.32], [-6.99, -2.29, 8.56], [-5.32, -3.22, 8.53], [-8.53, -0.36, 8.98], [-5.81, -10.05, 9.06], [-8.15, -8.13, 9.58], [-6.2, -6.71, 9.7], [-7.61, -3.67, 9.86], [-4.69, -4.6, 9.86], [-6.43, -1.37, 10.15], [-7.28, -7.26, 10.5], [-6.92, -10.83, 10.84], [-8.12, -6.18, 11.08], [-5.2, -10.78, 11.65], [-6.83, -8.14, 11.58], [-9.06, -3.22, 12.45], [-7.49, -0.61, 12.52], [-5.79, -5.15, 12.94], [-4.62, -0.53, 13.32], [-4.96, -4.06, 13.53], [-8.78, -9.99, 13.93], [-6.91, -6.75, 14.09], [-5.19, -7.55, 14.21], [-8.47, -4.68, 14.32], [-5.79, -3.23, 14.45], [-8.09, -1.28, 15.15], [-6.17, -11.05, 15.28], [-7.49, -8.18, 15.38], [-4.62, -8.97, 15.5], [-6.48, -5.74, 15.67], [-7.26, -0.44, 16.07], [-6.91, -3.97, 16.28], [-8.09, -10.58, 16.66], [-5.19, -3.9, 17.08], [-6.76, -1.29, 17.14], [-9.06, -7.5, 17.91], [-7.49, -4.89, 17.97], [-5.79, -9.43, 18.39], [-4.62, -4.82, 18.77], [-4.96, -8.34, 18.98], [-8.78, -3.05, 19.38], [-6.91, -11.03, 19.54], [-5.19, -0.61, 19.66], [-8.47, -8.96, 19.77], [-5.79, -7.51, 19.9], [-8.09, -5.56, 20.6], [-6.17, -4.11, 20.73], [-7.49, -1.24, 20.84], [-4.62, -2.03, 20.95], [-6.48, -10.02, 21.12], [-7.26, -4.72, 21.52], [-6.91, -8.25, 21.73], [-8.09, -3.64, 22.11], [-5.19, -8.18, 22.53], [-6.76, -5.57, 22.59], [-8.93, -0.49, 23.39], [-7.49, -9.09, 23.51], [-5.87, -2.28, 23.83], [-4.59, -8.95, 24.27], [-5.06, -1.14, 24.5], [-9.0, -7.23, 24.84], [-7.02, -3.78, 24.82], [-5.29, -4.72, 24.93], [-8.51, -1.92, 25.33], [-5.92, -0.32, 25.32], [-8.09, -9.7, 26.24], [-6.23, -8.18, 26.08], [-7.59, -5.32, 26.19], [-4.76, -6.01, 26.25], [-6.44, -3.01, 26.47], [-7.25, -8.74, 26.97], [-7.25, -1.53, 27.48], [-8.02, -7.62, 27.55], [-5.67, -1.62, 28.59], [-6.58, -9.46, 28.1], [-4.31, -9.98, 7.19], [-11.88, -7.36, 6.82], [-1.18, -0.67, 7.46], [-8.84, -7.47, 7.69], [-9.54, -10.87, 8.14], [-4.12, -5.57, 8.32], [-2.39, -2.29, 8.56], [-9.92, -3.22, 8.53], [-3.94, -0.36, 8.98], [-10.41, -10.05, 9.06], [-3.56, -8.13, 9.58], [-10.8, -6.71, 9.7], [-3.02, -3.67, 9.86], [-9.29, -4.6, 9.86], [-1.83, -1.37, 10.15], [-11.87, -7.26, 10.5], [-11.52, -10.83, 10.84], [-3.52, -6.18, 11.08], [-9.8, -10.78, 11.65], [-11.42, -8.14, 11.58], [-4.46, -3.22, 12.45], [-2.9, -0.61, 12.52], [-10.39, -5.15, 12.94], [-9.21, -0.53, 13.32], [-9.56, -4.06, 13.53], [-4.18, -9.99, 13.93], [-11.51, -6.75, 14.09], [-9.79, -7.55, 14.21], [-3.88, -4.68, 14.32], [-10.39, -3.23, 14.45], [-3.5, -1.28, 15.15], [-10.77, -11.05, 15.28], [-12.09, -8.18, 15.38], [-9.21, -8.97, 15.5], [-11.08, -5.74, 15.67], [-2.66, -0.44, 16.07], [-2.32, -3.97, 16.28], [-12.69, -10.58, 16.66], [-9.79, -3.9, 17.08], [-2.16, -1.29, 17.14], [-4.46, -7.5, 17.91], [-2.9, -4.89, 17.97], [-10.39, -9.43, 18.39], [-9.21, -4.82, 18.77], [-9.56, -8.34, 18.98], [-4.18, -3.05, 19.38], [-11.51, -11.03, 19.54], [-0.6, -0.61, 19.66], [-3.88, -8.96, 19.77], [-10.39, -7.51, 19.9], [-3.5, -5.56, 20.6], [-10.77, -4.11, 20.73], [-2.9, -1.24, 20.84], [-9.21, -2.03, 20.95], [-11.08, -10.02, 21.12], [-2.66, -4.72, 21.52], [-11.51, -8.25, 21.73], [-3.5, -3.64, 22.11], [-9.79, -8.18, 22.53], [-11.36, -5.57, 22.59], [-4.52, -0.35, 23.36], [-12.04, -9.08, 23.53], [-1.27, -2.24, 23.96], [-9.25, -9.08, 24.24], [-9.55, -1.16, 24.54], [-4.15, -7.13, 24.78], [-2.39, -3.67, 25.12], [-9.89, -4.67, 25.09], [-3.99, -1.76, 25.3], [-1.07, -0.25, 25.4], [-3.79, -9.12, 26.67], [-10.6, -8.67, 26.81], [-3.05, -5.25, 26.36], [-9.3, -6.07, 26.31], [-1.9, -2.88, 26.76], [-11.86, -8.76, 27.51], [-2.75, -1.43, 28.04], [-12.13, -7.38, 28.16], [-0.66, -0.97, 28.06], [-11.82, -9.76, 28.63], [-7.16, -3.01, 41.18], [-4.74, -3.38, 40.81], [-10.12, -9.33, 40.99], [-7.08, -0.85, 40.88], [-4.65, -0.23, 40.2], [-2.91, -1.93, 40.03], [-5.42, -3.63, 38.63], [-7.5, -0.21, 38.46], [-8.49, -2.5, 38.45], [-5.36, -1.52, 38.21], [-2.94, -0.89, 37.66], [-10.35, -10.05, 37.31], [-8.28, -0.46, 36.1], [-5.78, -0.83, 35.87], [-6.74, -3.11, 35.86], [-3.62, -2.12, 35.63], [-1.19, -1.5, 35.07], [-8.61, -10.64, 34.72], [-6.51, -1.1, 33.52], [-3.99, -1.42, 33.3], [-4.97, -3.71, 33.28], [-11.06, -10.23, 33.03], [-8.65, -2.1, 32.49], [-6.85, -3.75, 32.2], [-4.76, -1.66, 30.97], [-11.45, -9.54, 30.72], [-7.89, -0.62, 30.61], [-9.31, -10.78, 30.39], [-6.81, -2.71, 29.97], [-0.65, -0.62, 29.62], [-7.16, -10.49, 41.18], [-4.74, -10.86, 40.81], [-5.52, -5.59, 40.99], [-7.08, -8.33, 40.88], [-4.65, -7.71, 40.2], [-12.11, -9.42, 40.03], [-5.42, -11.11, 38.63], [-7.5, -7.69, 38.46], [-8.49, -9.98, 38.45], [-5.36, -9.0, 38.21], [-12.14, -8.37, 37.66], [-5.75, -6.31, 37.31], [-8.28, -7.94, 36.1], [-5.78, -8.31, 35.87], [-6.74, -10.59, 35.86], [-12.82, -9.6, 35.63], [-10.38, -8.98, 35.07], [-4.01, -6.92, 34.72], [-6.52, -8.57, 33.52], [-4.01, -8.91, 33.28], [-4.99, -11.2, 33.3], [-6.46, -6.47, 33.06], [-8.64, -9.57, 32.48], [-2.25, -0.04, 32.18], [-4.79, -9.13, 30.89], [-6.82, -5.74, 30.81], [-7.77, -8.04, 30.65], [-4.76, -6.99, 30.47], [-6.94, -10.22, 30.01], [-9.73, -8.09, 29.82], [-11.75, -6.75, 41.18], [-9.34, -7.12, 40.81], [-0.93, -1.85, 40.99], [-2.48, -4.59, 40.88], [-9.25, -3.97, 40.2], [-7.51, -5.68, 40.03], [-10.02, -7.37, 38.63], [-2.9, -3.95, 38.46], [-3.89, -6.24, 38.45], [-9.96, -5.26, 38.21], [-7.54, -4.63, 37.66], [-1.16, -2.57, 37.31], [-3.69, -4.2, 36.1], [-10.37, -4.57, 35.87], [-11.34, -6.85, 35.86], [-8.22, -5.86, 35.63], [-5.79, -5.24, 35.07], [-8.61, -3.18, 34.73], [-11.11, -4.85, 33.5], [-8.62, -5.16, 33.28], [-9.59, -7.45, 33.29], [-1.86, -2.76, 33.05], [-4.05, -5.83, 32.5], [-11.47, -7.53, 32.16], [-9.34, -5.39, 30.76], [-2.26, -2.06, 30.73], [-3.27, -4.39, 30.41], [-9.29, -3.26, 30.38], [-11.52, -6.59, 30.01], [-5.3, -4.48, 29.38]], "relaxed_positions_A": [[-8.91, -9.98, 7.19], [-7.28, -7.36, 6.82], [-5.78, -0.67, 7.46], [-4.24, -7.47, 7.69], [-4.95, -10.87, 8.14], [-8.71, -5.57, 8.32], [-6.99, -2.29, 8.56], [-5.32, -3.22, 8.53], [-8.53, -0.36, 8.98], [-5.81, -10.05, 9.06], [-8.15, -8.13, 9.58], [-6.2, -6.71, 9.7], [-7.61, -3.67, 9.86], [-4.69, -4.6, 9.86], [-6.43, -1.37, 10.15], [-7.28, -7.26, 10.5], [-6.92, -10.83, 10.84], [-8.12, -6.18, 11.08], [-5.2, -10.78, 11.65], [-6.83, -8.14, 11.58], [-9.06, -3.22, 12.45], [-7.49, -0.61, 12.52], [-5.79, -5.15, 12.94], [-4.62, -0.53, 13.32], [-4.96, -4.06, 13.53], [-8.78, -9.99, 13.93], [-6.91, -6.75, 14.09], [-5.19, -7.55, 14.21], [-8.47, -4.68, 14.32], [-5.79, -3.23, 14.45], [-8.09, -1.28, 15.15], [-6.17, -11.05, 15.28], [-7.49, -8.18, 15.38], [-4.62, -8.97, 15.5], [-6.48, -5.74, 15.67], [-7.26, -0.44, 16.07], [-6.91, -3.97, 16.28], [-8.09, -10.58, 16.66], [-5.19, -3.9, 17.08], [-6.76, -1.29, 17.14], [-9.06, -7.5, 17.91], [-7.49, -4.89, 17.97], [-5.79, -9.43, 18.39], [-4.62, -4.82, 18.77], [-4.96, -8.34, 18.98], [-8.78, -3.05, 19.38], [-6.91, -11.03, 19.54], [-5.19, -0.61, 19.66], [-8.47, -8.96, 19.77], [-5.79, -7.51, 19.9], [-8.09, -5.56, 20.6], [-6.17, -4.11, 20.73], [-7.49, -1.24, 20.84], [-4.62, -2.03, 20.95], [-6.48, -10.02, 21.12], [-7.26, -4.72, 21.52], [-6.91, -8.25, 21.73], [-8.09, -3.64, 22.11], [-5.19, -8.18, 22.53], [-6.76, -5.57, 22.59], [-8.91, -0.52, 23.27], [-7.5, -9.09, 23.48], [-5.87, -2.29, 23.79], [-4.58, -8.93, 24.27], [-5.07, -1.14, 24.44], [-8.97, -7.2, 24.81], [-7.0, -3.8, 24.81], [-5.28, -4.74, 24.92], [-8.49, -1.96, 25.22], [-5.93, -0.35, 25.3], [-8.04, -9.64, 26.23], [-6.23, -8.08, 25.98], [-7.58, -5.26, 26.21], [-4.72, -6.02, 26.22], [-6.41, -2.98, 26.43], [-7.19, -8.67, 26.94], [-7.33, -1.55, 27.38], [-7.98, -7.55, 27.53], [-5.79, -1.53, 28.52], [-6.43, -9.33, 28.03], [-4.31, -9.98, 7.19], [-11.88, -7.36, 6.82], [-1.18, -0.67, 7.46], [-8.84, -7.47, 7.69], [-9.54, -10.87, 8.14], [-4.12, -5.57, 8.32], [-2.39, -2.29, 8.56], [-9.92, -3.22, 8.53], [-3.94, -0.36, 8.98], [-10.41, -10.05, 9.06], [-3.56, -8.13, 9.58], [-10.8, -6.71, 9.7], [-3.02, -3.67, 9.86], [-9.29, -4.6, 9.86], [-1.83, -1.37, 10.15], [-11.87, -7.26, 10.5], [-11.52, -10.83, 10.84], [-3.52, -6.18, 11.08], [-9.8, -10.78, 11.65], [-11.42, -8.14, 11.58], [-4.46, -3.22, 12.45], [-2.9, -0.61, 12.52], [-10.39, -5.15, 12.94], [-9.21, -0.53, 13.32], [-9.56, -4.06, 13.53], [-4.18, -9.99, 13.93], [-11.51, -6.75, 14.09], [-9.79, -7.55, 14.21], [-3.88, -4.68, 14.32], [-10.39, -3.23, 14.45], [-3.5, -1.28, 15.15], [-10.77, -11.05, 15.28], [-12.09, -8.18, 15.38], [-9.21, -8.97, 15.5], [-11.08, -5.74, 15.67], [-2.66, -0.44, 16.07], [-2.32, -3.97, 16.28], [-12.69, -10.58, 16.66], [-9.79, -3.9, 17.08], [-2.16, -1.29, 17.14], [-4.46, -7.5, 17.91], [-2.9, -4.89, 17.97], [-10.39, -9.43, 18.39], [-9.21, -4.82, 18.77], [-9.56, -8.34, 18.98], [-4.18, -3.05, 19.38], [-11.51, -11.03, 19.54], [-0.6, -0.61, 19.66], [-3.88, -8.96, 19.77], [-10.39, -7.51, 19.9], [-3.5, -5.56, 20.6], [-10.77, -4.11, 20.73], [-2.9, -1.24, 20.84], [-9.21, -2.03, 20.95], [-11.08, -10.02, 21.12], [-2.66, -4.72, 21.52], [-11.51, -8.25, 21.73], [-3.5, -3.64, 22.11], [-9.79, -8.18, 22.53], [-11.36, -5.57, 22.59], [-4.57, -0.34, 23.29], [-12.04, -9.08, 23.5], [-1.27, -2.24, 23.87], [-9.23, -9.05, 24.24], [-9.53, -1.18, 24.43], [-4.09, -7.13, 24.77], [-2.36, -3.65, 25.11], [-9.89, -4.7, 25.02], [-3.96, -1.73, 25.19], [-1.02, -0.26, 25.31], [-3.76, -9.23, 26.55], [-10.61, -8.63, 26.75], [-3.04, -5.24, 26.39], [-9.29, -6.03, 26.28], [-1.82, -2.86, 26.68], [-11.87, -8.81, 27.44], [-2.81, -1.26, 28.04], [-12.26, -7.47, 28.09], [-0.67, -0.94, 27.99], [-11.81, -9.82, 28.54], [-7.27, -2.98, 41.13], [-4.85, -3.35, 40.76], [-10.23, -9.3, 40.94], [-7.19, -0.83, 40.83], [-4.76, -0.21, 40.15], [-3.03, -1.91, 39.98], [-5.53, -3.6, 38.58], [-7.61, -0.18, 38.41], [-8.6, -2.48, 38.4], [-5.47, -1.5, 38.16], [-3.05, -0.86, 37.61], [-10.46, -10.02, 37.26], [-8.4, -0.43, 36.06], [-5.89, -0.8, 35.82], [-6.85, -3.08, 35.81], [-3.73, -2.09, 35.58], [-1.3, -1.47, 35.02], [-8.71, -10.62, 34.67], [-6.61, -1.05, 33.46], [-4.08, -1.4, 33.25], [-5.07, -3.68, 33.22], [-11.14, -10.18, 32.99], [-8.74, -2.08, 32.42], [-6.96, -3.76, 32.13], [-4.82, -1.62, 30.91], [-11.51, -9.51, 30.68], [-7.92, -0.57, 30.58], [-9.38, -10.74, 30.29], [-6.89, -2.68, 29.88], [-0.68, -0.61, 29.55], [-7.27, -10.46, 41.13], [-4.85, -10.83, 40.76], [-5.63, -5.56, 40.94], [-7.19, -8.31, 40.83], [-4.76, -7.69, 40.15], [-12.22, -9.39, 39.98], [-5.53, -11.08, 38.58], [-7.61, -7.66, 38.41], [-8.6, -9.96, 38.4], [-5.47, -8.98, 38.16], [-12.25, -8.35, 37.61], [-5.86, -6.28, 37.26], [-8.4, -7.92, 36.06], [-5.89, -8.28, 35.82], [-6.85, -10.56, 35.81], [-12.93, -9.57, 35.58], [-10.5, -8.95, 35.02], [-4.11, -6.89, 34.66], [-6.62, -8.54, 33.45], [-4.11, -8.89, 33.23], [-5.07, -11.17, 33.24], [-6.56, -6.44, 32.99], [-8.75, -9.55, 32.41], [-2.32, -0.02, 32.1], [-4.85, -9.13, 30.79], [-6.89, -5.72, 30.71], [-7.83, -8.02, 30.56], [-4.81, -7.0, 30.4], [-7.01, -10.25, 29.94], [-9.79, -8.04, 29.74], [-11.86, -6.72, 41.13], [-9.45, -7.09, 40.76], [-1.04, -1.82, 40.94], [-2.59, -4.57, 40.83], [-9.36, -3.95, 40.15], [-7.62, -5.65, 39.98], [-10.13, -7.34, 38.58], [-3.01, -3.92, 38.41], [-4.0, -6.22, 38.4], [-10.07, -5.24, 38.16], [-7.65, -4.6, 37.61], [-1.27, -2.54, 37.26], [-3.8, -4.17, 36.06], [-10.48, -4.54, 35.82], [-11.45, -6.82, 35.81], [-8.33, -5.83, 35.58], [-5.9, -5.21, 35.02], [-8.71, -3.16, 34.67], [-11.21, -4.81, 33.45], [-8.72, -5.15, 33.22], [-9.68, -7.44, 33.22], [-1.93, -2.73, 32.98], [-4.15, -5.8, 32.43], [-11.55, -7.5, 32.1], [-9.44, -5.37, 30.7], [-2.3, -2.03, 30.68], [-3.25, -4.36, 30.45], [-9.36, -3.24, 30.29], [-11.59, -6.58, 29.89], [-5.3, -4.37, 29.54]], "largest_force_eV_per_A": 0.182}, "run_times": ["structure search with the learned potential PET-MAD and D3 (250 atoms): 709 s on 16 vCPUs (Intel Xeon).", "r²SCAN+rVV10 potentials and edges of a bulk crystal in our DFT code (20 atoms): 8 s on 16 vCPUs (AMD EPYC).", "HSE06 band edges of a bulk crystal in our DFT code (20 atoms): 12 s on 16 vCPUs (Intel Xeon).", "r²SCAN+rVV10 relaxation of a slab in our DFT code, 3 runs (90 to 250 atoms): 103 to 1,741 s each on 16 vCPUs (Intel Xeon).", "r²SCAN+rVV10 single point of a slab in our DFT code (250 atoms): 329 s on 60 vCPUs (AMD EPYC).", "r²SCAN+rVV10 single point of a slab in our DFT code, 2 runs (90 to 160 atoms): 162 to 342 s each on 16 vCPUs (Intel Xeon)."]}